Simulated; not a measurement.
{"material": "Pmmn RuB₂(001) on P4₁2₁2 TeO₂(101)", "family": "metals on semiconductors and insulators", "design": {"substrate": "TeO2", "film": "RuB2", "fit": 1}, "method": "One abrupt interface between two stoichiometric slabs in vacuum, at 0 K, with the film strained to the substrate. Each crystal was relaxed beforehand in r²SCAN+rVV10 in VASP. The learned potential PET-MAD ranked its faces and endings, and with D3 chose the arrangement, and but for a ferromagnet set the film's thinning and inner displacements and each slab's far face, which DFT holds as they are. r²SCAN+rVV10 in our DFT code (PAW, 480 eV, dipole correction) relaxed up to 6 Å on each side of the interface, and the same atoms of each slab alone, for up to three pairs of endings. The values are those of the pair with the highest work of separation less what its two cuts cost in the potential. Band edges are those of the unstrained bulk crystals in HSE06, plus any spin–orbit shift from r²SCAN in VASP, lined up by the atoms' potentials in each slab's middle, and followed to the interface along any field there.", "check_against_measurements": {"summary": "The barriers were compared with published measurements on 249 pairs, whatever face was measured and with a pair's two barriers related by its measured gap, and were 0.45 eV off for electrons and 0.53 for holes (root mean square), with the largest misses on wide gaps. Their differences between two substrates under one metal beat predicting none, though for electrons only narrowly without the gaps of over 5 eV, but those between two metals on one substrate didn't: they were 0.44 eV off against 0.38, though 70% of those measured at 0.2 eV or more had the right sign. The works were compared with those of 62 pairs, mostly from liquid drops on ceramics or glass and then raised by 28% (the median by which the solid metals' calculated surface energies exceed their liquids' measured surface tensions), and were 0.76 J/m² too high on average, most of all on nitrides, SiC and diamond, and their differences were worse than predicting none (1.04 against 0.54 J/m²). The dipole is unchecked. Where two metals' barriers were calculated to differ by 0.65 eV or more, the measured difference was typically a third of that, so a ranking of metals is the calculation's, and may not hold in real contacts. The 25 electron barriers that were calculated at 0.6 eV or less, with 1.5 eV or more for holes, were 0.5 eV too low on average. About a fifth of the library was added after this comparison: most of its magnets, ordered alloys and semimetals, every crystal of over 24 atoms, and those with Pr, Nd or a noble gas. Eleven electron barriers with those metals, seven of them Cr's, were then 0.77 eV off, or 0.43 without Cr on BN, which was 2.2 eV too low. Three more were stopped unfinished.", "properties": {"electron barrier": {"bar": "missed, with an error in a change of substrate of 0.63 eV, against a bar of 0.40 and 1.31 for predicting no change", "least_change_taken_as_resolved": "0.65 eV"}, "hole barrier": {"bar": "missed, with an error in a change of substrate of 0.80 eV, against a bar of 0.40 and 1.71 for predicting no change", "least_change_taken_as_resolved": "0.8 eV"}}, "failed": {"a barrier's change between two metals on one substrate": "an error of 0.44 eV, against a bar of 0.40 and 0.38 for predicting no change", "work of separation": "an error in a change of 1.04 J/m², against a bar of 0.45 and 0.54 for predicting no change"}}, "warnings": ["Nothing tests whether the two crystals would react, or whether this interface could be grown. Other faces, endings or oxygen contents can give very different values."], "caution": "Some of these results are doubtful; see the notes after them.", "substrate": {"formula": "TeO2", "space_group": "P4_12_12", "lattice_lengths_A": [4.776, 4.776, 7.6], "face": "(101)", "cells_in_the_ending": 1, "outer_planes_before_relaxing": "TeO₂, TeO at 0.9 Å, O at 1.2 Å, TeO at 1.7 Å", "hse06_gap_eV": 4.13, "spin_orbit_coupling_included": true, "bare_ionisation_energy_eV": 7.07, "bare_electron_affinity_eV": 2.94}, "film": {"formula": "RuB2", "space_group": "Pmmn", "lattice_lengths_A": [2.861, 4.645, 4.038], "face": "(001)", "cells_in_the_ending": 1, "outer_planes_before_relaxing": "Ru, B₂ at 0.8 Å, B₂ at 2.0 Å, Ru at 2.8 Å", "bare_work_function_eV": 3.82}, "fit": "3 cells of RuB₂(001) on 1 of TeO₂(101), with [010] along [010], in 42.9 Å² and 114 atoms; the film is strained by +4.6% and +2.8% in the plane and −1.2% along its normal", "values": {"electron_barrier_eV": 2.04, "hole_barrier_eV": 2.09, "work_of_separation_J_per_m2": 1.51, "shortest_distance_across_A": 2.03, "interface_dipole_eV": -1.16}, "standard_errors": {}, "definitions": {"electron_barrier_eV": "The substrate's conduction edge less the Fermi level.", "hole_barrier_eV": "The Fermi level less the substrate's valence edge.", "work_of_separation_J_per_m2": "The energy to part the interface into two relaxed slabs, with the film still strained.", "shortest_distance_across_A": "The shortest distance between an atom of the substrate and one of the film.", "interface_dipole_eV": "How far joining raises the film's levels against the substrate's, from where a common vacuum level puts them."}, "search": ["the learned potential PET-MAD, with D3's dispersion, relaxed 32 placings, and has a work of separation of 1.54 J/m² for this one", "TeO₂ ends, before relaxing and in one cell of its face, in TeO₂, TeO at 0.9 Å, O at 1.2 Å, TeO at 1.7 Å", "RuB₂ ends, before relaxing and in one cell of its face, in Ru, B₂ at 0.8 Å, B₂ at 2.0 Å, Ru at 2.8 Å"], "other_endings": [], "bonding": "shortest distance across 2.03 Å (Ru–O, the film's atom first); contacts within 1.17 times their covalent radii and 0.7 Å of both atoms' shortest: Ru–O 7.0 per nm² at 2.03–2.22 Å, B–Te 2.3 per nm² at 2.55 Å, Ru–Te 2.3 per nm² at 2.74 Å", "structure": {"cell_A": [[4.776, 0.0, 0.0], [0.0, 8.976, 0.0], [0.0, 0.0, 44.8]], "symbols": "Te O O O Te O O Te O O O Te Te O O O Te O O Te O O O Te Te O O O Te O O Te O O O Te Te O O O Te O O Te O O O Te Te O O O Te O O Te O O O Te Ru B B B B Ru Ru B B B B Ru Ru B B B B Ru Ru B B B B Ru Ru B B B B Ru Ru B B B B Ru Ru B B B B Ru Ru B B B B Ru Ru B B B B Ru", "substrate_atoms": 60, "positions_from_the_learned_potential_A": [[4.73, 7.47, 6.94], [0.72, 5.41, 7.08], [3.87, 0.23, 6.84], [4.03, 2.97, 7.34], [2.68, 1.7, 7.67], [3.37, 6.71, 8.02], [1.03, 8.15, 8.43], [0.17, 4.39, 8.56], [1.56, 3.12, 8.82], [1.62, 5.57, 9.71], [3.11, 1.05, 9.41], [2.27, 7.32, 9.7], [4.69, 1.4, 10.85], [0.66, 7.74, 11.01], [4.13, 3.18, 11.06], [3.63, 5.8, 11.57], [2.5, 4.29, 11.87], [3.54, 0.51, 12.07], [1.16, 1.86, 12.49], [0.11, 7.05, 12.7], [1.23, 5.57, 12.98], [1.73, 8.14, 13.51], [3.04, 3.69, 13.57], [2.28, 0.96, 13.71], [4.67, 3.95, 14.9], [0.66, 1.22, 15.04], [4.12, 5.74, 15.1], [3.62, 8.32, 15.63], [2.5, 6.83, 15.91], [3.54, 3.05, 16.12], [1.16, 4.4, 16.54], [0.11, 0.62, 16.74], [1.23, 8.11, 17.03], [1.73, 1.71, 17.55], [3.04, 6.23, 17.62], [2.28, 3.5, 17.75], [4.67, 6.49, 18.95], [0.66, 3.76, 19.08], [4.12, 8.29, 19.15], [3.62, 1.88, 19.67], [2.5, 0.4, 19.96], [3.54, 5.59, 20.16], [1.16, 6.94, 20.58], [0.1, 3.19, 20.81], [1.24, 1.71, 21.11], [1.75, 4.27, 21.6], [2.99, 8.7, 21.66], [2.3, 6.06, 21.82], [0.02, 0.11, 22.89], [0.8, 6.33, 23.28], [3.96, 1.88, 23.0], [3.86, 4.38, 23.76], [2.6, 2.92, 24.02], [3.9, 8.34, 24.39], [1.32, 0.82, 24.25], [0.1, 5.74, 24.95], [1.47, 4.52, 25.48], [1.28, 7.37, 25.81], [3.25, 2.54, 25.77], [0.44, 0.2, 26.06], [0.27, 2.61, 37.96], [3.53, 1.11, 37.32], [1.77, 1.11, 37.32], [4.06, 2.61, 36.18], [1.25, 2.61, 36.19], [2.65, 1.11, 35.31], [0.27, 2.61, 34.14], [3.61, 1.1, 33.29], [1.7, 1.12, 33.29], [4.09, 2.62, 32.2], [1.22, 2.6, 32.2], [2.65, 1.11, 31.35], [0.28, 2.63, 30.18], [3.62, 1.12, 29.3], [1.69, 1.13, 29.31], [4.13, 2.64, 28.22], [1.1, 2.62, 28.17], [2.64, 1.15, 27.45], [0.27, 5.6, 37.96], [3.53, 4.1, 37.32], [1.77, 4.1, 37.32], [4.06, 5.6, 36.18], [1.25, 5.6, 36.19], [2.65, 4.1, 35.31], [0.27, 5.6, 34.14], [3.61, 4.1, 33.29], [1.7, 4.11, 33.29], [4.09, 5.61, 32.2], [1.22, 5.59, 32.2], [2.65, 4.1, 31.35], [0.26, 5.6, 30.18], [3.6, 4.11, 29.25], [1.69, 4.12, 29.27], [4.13, 5.63, 28.17], [1.14, 5.57, 28.18], [2.57, 4.1, 27.38], [0.27, 8.59, 37.96], [3.53, 7.09, 37.32], [1.77, 7.09, 37.32], [4.06, 8.59, 36.18], [1.25, 8.59, 36.19], [2.65, 7.1, 35.31], [0.27, 8.59, 34.14], [3.61, 7.09, 33.29], [1.7, 7.11, 33.29], [4.09, 8.6, 32.2], [1.22, 8.59, 32.2], [2.65, 7.09, 31.35], [0.26, 8.6, 30.2], [3.63, 7.08, 29.3], [1.7, 7.08, 29.3], [4.12, 8.55, 28.24], [1.22, 8.61, 28.29], [2.61, 7.11, 27.45]], "relaxed_positions_A": [[4.73, 7.47, 6.94], [0.72, 5.41, 7.08], [3.87, 0.23, 6.84], [4.03, 2.97, 7.34], [2.68, 1.7, 7.67], [3.37, 6.71, 8.02], [1.03, 8.15, 8.43], [0.17, 4.39, 8.56], [1.56, 3.12, 8.82], [1.62, 5.57, 9.71], [3.11, 1.05, 9.41], [2.27, 7.32, 9.7], [4.69, 1.4, 10.85], [0.66, 7.74, 11.01], [4.13, 3.18, 11.06], [3.63, 5.8, 11.57], [2.5, 4.29, 11.87], [3.54, 0.51, 12.07], [1.16, 1.86, 12.49], [0.11, 7.05, 12.7], [1.23, 5.57, 12.98], [1.73, 8.14, 13.51], [3.04, 3.69, 13.57], [2.28, 0.96, 13.71], [4.67, 3.95, 14.9], [0.66, 1.22, 15.04], [4.12, 5.74, 15.1], [3.62, 8.32, 15.63], [2.5, 6.83, 15.91], [3.54, 3.05, 16.12], [1.16, 4.4, 16.54], [0.11, 0.62, 16.74], [1.23, 8.11, 17.03], [1.73, 1.71, 17.55], [3.04, 6.23, 17.62], [2.28, 3.5, 17.75], [4.67, 6.49, 18.95], [0.66, 3.76, 19.08], [4.12, 8.29, 19.15], [3.62, 1.88, 19.67], [2.5, 0.4, 19.96], [3.54, 5.59, 20.16], [1.16, 6.94, 20.58], [0.12, 3.18, 20.8], [1.24, 1.7, 21.1], [1.75, 4.26, 21.61], [2.98, 8.66, 21.63], [2.31, 6.05, 21.79], [-0.1, 0.07, 22.88], [0.9, 6.31, 23.36], [3.77, 1.82, 23.0], [4.05, 4.24, 24.02], [2.66, 2.89, 24.18], [3.78, 8.15, 24.23], [1.13, 0.89, 24.32], [0.09, 5.85, 24.99], [1.53, 4.79, 25.71], [1.2, 7.64, 25.97], [3.21, 2.21, 25.84], [0.28, 0.44, 26.07], [-0.18, 3.11, 38.25], [3.09, 1.61, 37.61], [1.33, 1.61, 37.61], [3.61, 3.11, 36.48], [0.81, 3.11, 36.48], [2.21, 1.61, 35.6], [-0.18, 3.11, 34.43], [3.16, 1.6, 33.58], [1.26, 1.62, 33.58], [3.64, 3.12, 32.49], [0.77, 3.1, 32.49], [2.21, 1.61, 31.64], [-0.17, 3.13, 30.45], [3.16, 1.64, 29.56], [1.24, 1.63, 29.59], [3.65, 3.12, 28.49], [0.65, 3.12, 28.41], [2.14, 1.64, 27.69], [-0.18, 6.1, 38.25], [3.09, 4.6, 37.61], [1.33, 4.6, 37.61], [3.61, 6.1, 36.48], [0.81, 6.1, 36.48], [2.21, 4.6, 35.6], [-0.18, 6.1, 34.43], [3.16, 4.59, 33.58], [1.26, 4.61, 33.58], [3.64, 6.11, 32.49], [0.77, 6.09, 32.49], [2.21, 4.6, 31.65], [-0.19, 6.1, 30.45], [3.14, 4.6, 29.59], [1.25, 4.59, 29.58], [3.65, 6.1, 28.48], [0.68, 6.08, 28.48], [2.15, 4.65, 27.7], [-0.18, 9.09, 38.25], [3.09, 7.59, 37.61], [1.33, 7.59, 37.61], [3.61, 9.09, 36.48], [0.81, 9.09, 36.48], [2.21, 7.6, 35.6], [-0.18, 9.09, 34.43], [3.16, 7.59, 33.58], [1.26, 7.61, 33.58], [3.64, 9.1, 32.49], [0.77, 9.08, 32.49], [2.22, 7.59, 31.66], [-0.2, 9.11, 30.47], [3.17, 7.58, 29.62], [1.27, 7.58, 29.6], [3.67, 9.05, 28.5], [0.74, 9.12, 28.56], [2.19, 7.61, 27.74]], "largest_force_eV_per_A": 0.033}, "notes_on_the_results": {"known_limit": "The crystals have begun to react or mix, which the values include, where atoms have lost at least half of their shortest bonds to their own crystal and are bonded to the other: 1 O of TeO₂ (from Te to Ru). Against measurements of liquid metals on crystals with a gap, this method's works of separation did worse than predicting no change. They are those of ideal, clean faces, and can be many times the measured ones, above all on diamond, SiC and nitrides.", "warnings": ["The interface has rearranged, moving an atom of Te in TeO₂ by 2.2 Å. The work includes that, and another search could end elsewhere."]}, "run_times": ["structure search with the learned potential PET-MAD and D3 (114 atoms): 267 s on 16 vCPUs (AMD EPYC).", "r²SCAN+rVV10 potentials and edges of a bulk crystal in our DFT code (12 atoms): 5 s on 16 vCPUs (AMD EPYC).", "HSE06 band edges of a bulk crystal in our DFT code (12 atoms): 10 s on 16 vCPUs (AMD EPYC).", "r²SCAN+rVV10 relaxation of a slab in our DFT code, 4 runs (54 to 114 atoms): 59 to 442 s each on 16 vCPUs (AMD EPYC, Intel Xeon).", "r²SCAN+rVV10 single point of a slab in our DFT code, 3 runs (54 to 114 atoms): 44 to 231 s each on 16 vCPUs (AMD EPYC, Intel Xeon)."]}